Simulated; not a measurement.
{"formula": "TlLaW2O8", "space_group": "C2/m", "property": "effective masses", "method": {"name": "r²SCAN without spin–orbit coupling or phonons, as the bare bands' conductivity masses, averaged over each edge's carriers at 300 K", "program": "The DFT code and BoltzTraP2 26.3.1"}, "notes": ["A carrier's mass is the harmonic mean over directions.", "The distance to the next band is the least at one k-point, among the states within 0.1 eV of the edge.", "Spin–orbit coupling on its heavy atoms can change the masses markedly.", "Values are capped at 50 mₑ. A heavier mass is only rough, and the interpolation's noise can make it far too light.", "Coordinates of k are in the reciprocal axes of the conventional cell.", "The remaining notes are on the crystal's structure and ground state.", "In a wide-gap oxide of Ti, V, Nb, Ta, Mo or W, the gap in r²SCAN is typically 0 to 15% below the measured edge of absorption, by our tests."], "caution": "Some of these results are doubtful; see the notes after them.", "values": {"electron_mass_mₑ": 5.8, "electron_masses_by_direction_mₑ": {"normal to the ab plane": 3.5, "along a": 7.9, "along b": 9.6}, "electron_density_of_states_mass_mₑ": 6.8, "effective_density_of_conduction_states_at_300_K_per_cm3": 4.4e+20, "conduction_bottom_at": "zone-boundary point k = (0, 1, 0)", "distance_to_the_next_conduction_band_eV": 0.01, "hole_mass_mₑ": 1.9, "hole_masses_by_direction_mₑ": {"at 11° from [10−1]": 0.92, "at 10° from [101]": 2.0, "along b": "over 50"}, "hole_density_of_states_mass_mₑ": 3.9, "effective_density_of_valence_states_at_300_K_per_cm3": 1.9e+20, "valence_top_at": "zone-boundary point k = (0, 0, 0.5)", "distance_to_the_next_valence_band_eV": 0.68}, "structure": {"cell": {"a": 10.297, "b": 11.002, "c": 7.673, "beta": 125.9}, "sites": [["Tl", "4i", 0.1867, 0, 0.5295], ["La", "4g", 0, 0.1968, 0], ["W", "4h", 0, 0.3365, 0.5], ["W", "4i", 0.3032, 0, 0.0664], ["O", "4i", 0.0834, 0, 0.91], ["O", "4i", 0.4825, 0, 0.6534], ["O", "8j", 0.0449, 0.2396, 0.3575], ["O", "8j", 0.1657, 0.3745, 0.0514], ["O", "8j", 0.2155, 0.3754, 0.7311]], "relaxed_in": "r²SCAN", "starting_structure": "a guess, made by putting other elements into another crystal's structure, and relaxing or resizing it with learned potentials"}, "ground_state": {"method": "r²SCAN", "program": "dft", "energy_above_hull_meV_per_atom": 0, "magnetic_order": "none"}, "notes_on_the_results": {"notes": ["Holes, whose edge lies at the zone-boundary point k = (0, 0, 0.5): 0.92 mₑ at 11° from [10−1], 2.03 at 10° from [101] and 51 along b, with a harmonic mean of 1.87. Their density-of-states mass, with all bands and valleys, is 3.87 mₑ. At the edge's own wavevector, the next band lies 1.05 eV lower. Among the states within 0.1 eV of the edge, that vertical distance falls to about 0.68 eV."], "on_the_method": {"known_error": "We have no test on bands as narrow as its electrons', whose masses depend strongly on the functional, and whose real carriers often hop as small polarons, while in our tests the holes' masses of nine semiconductors were 13% off HSE06's."}}, "run_times": {"this_property": ["r²SCAN single point with band energies, 5 runs (24 atoms, 3×3×3 k-mesh): from 12 s (bands at 48 k-points) to 51 s (bands at 320 k-points) on 16 vCPUs (Intel Xeon), summing to 2.6 min.", "r²SCAN single point with band energies (24 atoms, 3×3×3 k-mesh, bands at 1 k-point): 20 s on 4 vCPUs (Intel Xeon).", "BoltzTraP2, band interpolation and Boltzmann transport (24 atoms, 7 bands, 567 irreducible k-points): 5 s on 4 vCPUs (Intel Xeon).", "Together these used 44 vCPU-minutes."]}}